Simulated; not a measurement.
{"material": "Pm-3m MgAg(111) on Imma SiB₃(110)", "family": "metals on semiconductors and insulators", "design": {"substrate": "SiB3", "film": "MgAg", "fit": 1}, "method": "One abrupt interface between two stoichiometric slabs in vacuum, at 0 K, with the film strained to the substrate. Indices are on the axes of each space group's standard setting. Each crystal was relaxed beforehand in r²SCAN+rVV10 in VASP. The learned potential PET-MAD ranked its faces and endings, and with D3 chose the arrangement, and but for magnetic metals and some other magnets set the film's thinning and inner displacements and each slab's far face, which DFT holds as they are. r²SCAN+rVV10 in our DFT code (PAW, 480 eV, dipole correction) relaxed up to 6 Å on each side of the interface, and the same atoms of each slab alone, for up to three pairs of endings. The values are those of the pair with the highest work of separation less the cost of its two cuts, which is the potential's less what the bare slabs gain in DFT. Band edges are those of the unstrained bulk crystals in HSE06, plus any spin–orbit shift from r²SCAN in VASP, lined up by the atoms' potentials in each slab's middle, and followed to the interface along any field there.", "check_against_measurements": {"summary": "The barriers were compared with published measurements on 249 pairs, whatever face was measured and with a pair's two barriers related by its measured gap, and were 0.45 eV off for electrons and 0.53 for holes (root mean square), with the largest misses on wide gaps. Their differences between two substrates under one metal beat predicting none, though for electrons only narrowly without the gaps of over 5 eV, but those between two metals on one substrate didn't: they were 0.44 eV off against 0.38, though 70% of those measured at 0.2 eV or more had the right sign. The works were compared with those of 62 pairs, mostly from liquid drops on ceramics or glass and then raised by 28% (the median by which the solid metals' calculated surface energies exceed their liquids' measured surface tensions), and were 0.76 J/m² too high on average, most of all on nitrides, SiC and diamond, and their differences were worse than predicting none (1.04 against 0.54 J/m²). The dipole is unchecked. Where two metals' barriers were calculated to differ by 0.65 eV or more, the measured difference was typically a third of that, so a ranking of metals is the calculation's, and may not hold in real contacts. The 25 electron barriers that were calculated at 0.6 eV or less, with 1.5 eV or more for holes, were 0.5 eV too low on average. About a fifth of the library was added after this comparison: most of its magnets, ordered alloys and semimetals, every crystal of over 24 atoms, and those with Pr, Nd or a noble gas. Eleven electron barriers with those metals, seven of them Cr's, were then 0.77 eV off, or 0.43 without Cr on BN, which was 2.2 eV too low. Three more were stopped unfinished.", "properties": {"electron barrier": {"bar": "missed, with an error in a change of substrate of 0.63 eV, against a bar of 0.40 and 1.31 for predicting no change", "least_change_taken_as_resolved": "0.65 eV"}, "hole barrier": {"bar": "missed, with an error in a change of substrate of 0.80 eV, against a bar of 0.40 and 1.71 for predicting no change", "least_change_taken_as_resolved": "0.8 eV"}}, "failed": {"a barrier's change between two metals on one substrate": "an error of 0.44 eV, against a bar of 0.40 and 0.38 for predicting no change", "work of separation": "an error in a change of 1.04 J/m², against a bar of 0.45 and 0.54 for predicting no change"}}, "known_limit": "Against measurements of liquid metals on crystals with a gap, this method's works of separation did worse than predicting no change. They are those of ideal, clean faces, and can be many times the measured ones, above all on diamond, SiC and nitrides. Our DFT code often warns that a k-mesh, which is shifted off Γ, lacks the crystal's symmetry. For 107 bulk crystals with that warning, the HSE06 gaps were within 0.1 eV of VASP's. Its effect on the slabs is untested.", "warnings": ["Only those faces of SiB₃ that have small cells were tried, so it may have one of lower energy.", "Nothing tests how far the two crystals would react in time, or whether this interface could be grown. Other faces, endings or oxygen contents can give very different values."], "caution": "Some of these results are doubtful; see the notes after them.", "substrate": {"formula": "SiB3", "space_group": "Imma", "lattice_lengths_A": [8.352, 12.542, 6.2], "face": "(110)", "cells_in_the_ending": 1, "outer_planes_before_relaxing": "B, SiB₂ at 0.4 Å, B₂ at 1.1 Å, Si₂B₂ at 1.6 Å", "on_the_relaxed_bare_face": "each element's outermost atom lies at a depth of 0.0 Å for B and 0.7 Å for Si", "hse06_gap_eV": 2.19, "r2scan_rvv10_gap_without_spin_orbit_coupling_eV": 1.53, "spin_orbit_coupling_included": false, "bare_ionisation_energy_eV": 5.45, "bare_electron_affinity_eV": 3.26}, "film": {"formula": "MgAg", "space_group": "Pm-3m", "lattice_lengths_A": [3.286, 3.286, 3.286], "face": "(111)", "cells_in_the_ending": 1, "outer_planes_before_relaxing": "Mg, Ag at 0.9 Å, Mg at 1.9 Å, Ag at 2.8 Å", "on_the_relaxed_bare_face": "each element's outermost atom lies at a depth of 0.0 Å for Mg and 0.9 Å for Ag", "note": "The lattice lengths are the unstrained crystal's, and the bare levels the strained film's.", "bare_work_function_eV": 3.44}, "fit": "5 cells of MgAg(111) on 2 of SiB₃(110), with [1-21] along [1-11], in 93.4 Å² and 294 atoms; the film is strained by +3.0% and −3.0% in the plane and +0.4% along its normal", "values": {"electron_barrier_eV": 0.73, "hole_barrier_eV": 1.46, "work_of_separation_J_per_m2": 2.21, "shortest_distance_across_A": 2.29, "interface_dipole_eV": -0.56}, "standard_errors": {"work_of_separation_J_per_m2": 0.02, "electron_barrier_eV": 0.07, "hole_barrier_eV": 0.07, "interface_dipole_eV": 0.17, "shortest_distance_across_A": 0.02}, "definitions": {"electron_barrier_eV": "The substrate's conduction edge less the Fermi level.", "hole_barrier_eV": "The Fermi level less the substrate's valence edge.", "work_of_separation_J_per_m2": "The energy to part the interface into two relaxed slabs, with the film still strained.", "shortest_distance_across_A": "The shortest distance between an atom of the substrate and one of the film.", "interface_dipole_eV": "How far joining raises the film's levels against the substrate's, from where a common vacuum level puts them.", "standard_errors": "Rough allowances for tied endings, a field in a slab, charge in r²SCAN's bands or a semimetal's gap on the k-mesh. They aren't statistical, and leave out the method's own error."}, "search": ["the learned potential PET-MAD, with D3's dispersion, relaxed 32 placings of 2 pairs of endings, and has a work of separation of 2.53 J/m² for this one", "SiB₃ ends, before relaxing and in one cell of its face, in B, SiB₂ at 0.4 Å, B₂ at 1.1 Å, Si₂B₂ at 1.6 Å", "MgAg ends, before relaxing and in one cell of its face, in Mg, Ag at 0.9 Å, Mg at 1.9 Å, Ag at 2.8 Å"], "other_endings": ["in the same DFT with MgAg ending in Ag, Mg at 0.9 Å, Ag at 1.9 Å, Mg at 2.8 Å, which ranks 0.06 J/m² behind: electron barrier 0.88 eV, hole barrier 1.31 eV, dipole −0.23 eV and work of separation 2.16 J/m², with a bare work function of 3.91 eV for MgAg and Ag–B nearest across (its joined cell's furthest atom, of Mg, moved 1.53 Å; less sure, for states deep in a bare slab's gap and a rearranged joined cell)", "another pair of endings ties with the first, in this ranking or in the potential's alone, so its values could have come first"], "bonding": "shortest distance across 2.29 Å (Ag–B, the film's atom first); contacts within 1.17 times their covalent radii and 0.7 Å of both atoms' shortest: Ag–B 5.4 per nm² at 2.29–2.62 Å, Mg–B 10.7 per nm² at 2.32–2.60 Å, Mg–Si 8.6 per nm² at 2.59–2.92 Å, Ag–Si 2.1 per nm² at 2.68–2.79 Å", "structure": {"cell_A": [[3.1, 7.534, 0.0], [-9.299, 7.534, 0.0], [0.0, 0.0, 50.4]], "symbols": "B B B Si B B Si B B Si B B Si B B B B B B Si B B Si B B Si B B Si B B B B B B Si B B Si B B Si B B Si B B B B B B Si B B Si B B Si B B Si B B B B B B Si B B Si B B Si B B Si B B B B B B Si B B Si B B Si B B Si B B B B B B Si B B Si B B Si B B Si B B B B B B Si B B Si B B Si B B Si B B B B B B Si B B Si B B Si B B Si B B B B B B Si B B Si B B Si B B Si B B B B B B Si B B Si B B Si B B Si B B B B B B Si B B Si B B Si B B Si B B B B B B Si B B Si B B Si B B Si B B B B B B Si B B Si B B Si B B Si B B B Ag Mg Ag Mg Ag Mg Ag Mg Ag Mg Ag Mg Ag Mg Ag Mg Ag Mg Ag Mg Ag Mg Ag Mg Ag Mg Ag Mg Ag Mg Ag Mg Ag Mg Ag Mg Ag Mg Ag Mg Ag Mg Ag Mg Ag Mg Ag Mg Ag Mg Ag Mg Ag Mg Ag Mg Ag Mg Ag Mg Ag Mg Ag Mg Ag Mg Ag Mg Ag Mg", "substrate_atoms": 224, "positions_from_the_learned_potential_A": [[-6.2, 9.46, 6.92], [-5.36, 8.09, 7.15], [-6.98, 8.06, 7.15], [0.01, 3.08, 7.49], [-4.73, 9.58, 7.75], [-7.66, 9.53, 7.78], [-6.58, 12.47, 8.37], [-6.18, 10.51, 8.29], [0.04, 7.03, 8.27], [0.41, 5.08, 8.46], [-4.71, 8.0, 8.73], [-7.59, 7.96, 8.77], [-6.15, 14.57, 9.21], [-5.2, 9.56, 9.49], [-7.15, 9.53, 9.51], [-6.15, 8.05, 9.8], [0.04, 4.18, 10.27], [-0.95, 2.71, 10.57], [0.98, 2.67, 10.6], [-6.19, 12.68, 10.78], [-1.38, 4.28, 11.28], [1.42, 4.22, 11.34], [0.41, 7.19, 11.64], [0.02, 5.19, 11.79], [-0.01, 1.8, 11.81], [2.72, 7.33, 11.92], [-4.52, 10.31, 12.28], [-7.91, 10.25, 12.31], [-6.22, 9.41, 12.87], [-0.96, 4.32, 13.0], [0.96, 4.29, 13.03], [-0.02, 2.83, 13.35], [-6.22, 14.01, 13.72], [-5.24, 12.55, 14.04], [-7.16, 12.52, 14.07], [-0.02, 7.42, 14.2], [-1.71, 6.59, 14.76], [1.68, 6.53, 14.79], [-0.39, 1.96, 15.15], [3.08, 7.5, 15.26], [-6.18, 11.65, 15.29], [-5.81, 9.66, 15.4], [-1.68, 5.09, 15.75], [1.71, 5.03, 15.79], [0.02, 4.2, 16.35], [-2.14, 6.64, 16.48], [2.14, 6.6, 16.5], [-6.18, 12.68, 16.83], [-6.18, 8.79, 17.19], [-0.96, 7.33, 17.52], [0.96, 7.3, 17.54], [0.02, 2.2, 17.67], [-7.59, 8.9, 18.23], [-4.78, 8.85, 18.27], [-5.81, 11.81, 18.62], [-6.18, 9.81, 18.74], [-0.02, 6.43, 18.76], [-0.39, 4.44, 18.88], [-1.42, 7.4, 19.23], [1.39, 7.35, 19.27], [-6.22, 14.04, 19.82], [-7.16, 8.95, 19.96], [-5.24, 8.92, 19.98], [-0.02, 7.46, 20.3], [-0.02, 3.57, 20.67], [-8.34, 9.64, 21.0], [-4.06, 9.61, 21.02], [-6.22, 12.05, 21.15], [1.39, 3.68, 21.71], [-1.42, 3.63, 21.74], [-0.39, 6.59, 22.1], [-0.02, 4.6, 22.21], [0.02, 1.21, 22.24], [-2.71, 6.76, 22.35], [-7.88, 9.72, 22.71], [-4.49, 9.66, 22.74], [-6.18, 8.82, 23.3], [0.96, 3.73, 23.43], [-0.96, 3.7, 23.45], [0.02, 2.24, 23.78], [-6.18, 13.42, 24.15], [-7.16, 11.96, 24.47], [-5.24, 11.93, 24.49], [0.02, 6.83, 24.63], [1.71, 6.0, 25.18], [-1.69, 5.94, 25.22], [0.42, 1.36, 25.57], [-6.18, 14.44, 25.69], [-6.21, 11.06, 25.71], [-6.58, 9.06, 25.86], [1.69, 4.5, 26.16], [-1.73, 4.42, 26.2], [-0.01, 3.63, 26.72], [2.14, 6.04, 26.92], [-2.15, 5.97, 26.93], [-6.22, 12.07, 27.21], [-6.23, 8.2, 27.69], [0.97, 6.71, 27.98], [-0.95, 6.65, 27.97], [-0.04, 1.62, 28.07], [-4.8, 8.26, 28.71], [-7.64, 8.31, 28.78], [-6.53, 11.28, 29.0], [-6.17, 9.26, 29.2], [0.01, 5.77, 29.22], [0.45, 3.71, 29.19], [1.41, 6.76, 29.72], [-1.46, 6.64, 29.66], [-6.19, 13.27, 30.37], [-5.24, 8.35, 30.43], [-7.02, 8.41, 30.5], [-0.06, 6.8, 30.7], [0.0, 9.46, 6.92], [0.84, 8.09, 7.15], [-0.78, 8.06, 7.15], [-3.09, 10.61, 7.49], [-1.63, 2.04, 7.75], [-1.46, 9.53, 7.78], [-3.48, 4.94, 8.37], [-3.08, 2.97, 8.29], [-6.16, 7.03, 8.27], [-5.79, 5.08, 8.46], [1.49, 8.0, 8.73], [-1.39, 7.96, 8.77], [-3.05, 7.03, 9.21], [-2.1, 2.02, 9.49], [-0.95, 9.53, 9.51], [0.05, 8.05, 9.8], [-3.06, 11.72, 10.27], [-4.05, 10.24, 10.57], [-2.12, 10.2, 10.6], [-3.09, 5.14, 10.78], [-4.48, 11.81, 11.28], [-4.78, 4.22, 11.34], [-5.79, 7.19, 11.64], [-6.18, 5.19, 11.79], [-3.11, 9.33, 11.81], [-3.48, 7.33, 11.92], [-1.42, 2.77, 12.28], [-1.71, 10.25, 12.31], [-0.02, 9.41, 12.87], [-4.06, 11.86, 13.0], [-5.24, 4.29, 13.03], [-3.12, 10.37, 13.35], [-3.12, 6.47, 13.72], [-2.14, 5.02, 14.04], [-4.06, 4.98, 14.07], [-6.22, 7.42, 14.2], [-7.91, 6.59, 14.76], [-4.52, 6.53, 14.79], [-3.49, 9.49, 15.15], [-3.12, 7.5, 15.26], [-3.08, 4.12, 15.29], [0.39, 9.66, 15.4], [-4.78, 12.62, 15.75], [-4.49, 5.03, 15.79], [-3.08, 11.73, 16.35], [-5.24, 14.17, 16.48], [-4.06, 6.6, 16.5], [-3.08, 5.15, 16.83], [0.02, 8.79, 17.19], [-7.16, 7.33, 17.52], [-5.24, 7.3, 17.54], [-3.08, 9.74, 17.67], [-1.39, 8.9, 18.23], [1.42, 8.85, 18.27], [-2.71, 4.27, 18.62], [0.02, 9.81, 18.74], [-6.22, 6.43, 18.76], [-3.49, 11.98, 18.88], [-7.62, 7.4, 19.23], [-4.81, 7.35, 19.27], [-3.12, 6.51, 19.82], [-0.96, 8.95, 19.96], [0.96, 8.92, 19.98], [-6.22, 7.46, 20.3], [-3.12, 11.1, 20.67], [-2.14, 9.64, 21.0], [-0.96, 2.08, 21.02], [-3.12, 4.52, 21.15], [-1.71, 11.22, 21.71], [-4.52, 11.16, 21.74], [-6.59, 6.59, 22.1], [-3.12, 12.13, 22.21], [-3.08, 8.75, 22.24], [-5.81, 14.29, 22.35], [-1.68, 9.72, 22.71], [-1.39, 2.13, 22.74], [0.02, 8.82, 23.3], [-2.14, 11.27, 23.43], [-4.06, 11.23, 23.45], [-3.08, 9.78, 23.78], [-3.08, 5.88, 24.15], [-4.06, 4.43, 24.47], [-2.14, 4.39, 24.49], [-6.18, 6.83, 24.63], [-4.49, 6.0, 25.18], [-4.78, 13.48, 25.23], [-2.71, 8.9, 25.58], [-3.09, 6.9, 25.71], [-3.13, 3.51, 25.69], [-0.4, 9.05, 25.84], [-4.53, 4.49, 26.15], [-4.81, 11.98, 26.21], [-3.12, 11.13, 26.76], [-4.09, 6.03, 26.92], [-5.25, 13.55, 26.95], [-3.15, 4.5, 27.2], [-0.04, 8.16, 27.65], [-5.27, 6.7, 28.01], [-7.19, 6.72, 28.05], [-3.14, 9.13, 28.12], [1.37, 8.29, 28.72], [-1.48, 8.18, 28.67], [-3.56, 3.67, 28.95], [-0.1, 9.2, 29.16], [-6.24, 5.83, 29.28], [-2.78, 11.29, 29.32], [-4.78, 6.74, 29.73], [-7.65, 6.81, 29.79], [-3.07, 5.57, 30.24], [0.75, 8.28, 30.4], [-1.05, 8.2, 30.36], [-6.22, 6.87, 30.76], [-6.9, 5.65, 43.48], [-8.59, 7.69, 42.8], [-6.54, 12.73, 42.0], [-7.0, 5.74, 40.84], [-8.69, 7.78, 39.95], [-6.65, 12.83, 39.06], [-7.11, 5.84, 38.08], [-8.77, 7.85, 37.13], [-6.78, 12.88, 36.15], [-4.14, 13.39, 35.27], [-8.91, 7.87, 34.24], [-6.88, 12.83, 33.18], [-4.24, 13.42, 32.5], [-0.08, 1.12, 30.76], [-3.18, 8.66, 43.48], [-4.87, 10.71, 42.8], [-5.92, 8.21, 42.0], [-3.28, 8.76, 40.84], [-4.97, 10.8, 39.95], [-6.03, 8.31, 39.06], [-3.39, 8.85, 38.08], [-5.05, 10.86, 37.13], [-6.09, 8.38, 36.18], [-3.46, 8.91, 35.05], [-5.2, 10.93, 34.2], [-6.28, 8.38, 33.33], [-3.0, 9.25, 31.27], [-5.2, 10.77, 31.32], [1.16, 7.15, 43.48], [-0.53, 9.2, 42.8], [-1.59, 6.7, 42.0], [1.06, 7.25, 40.84], [-0.63, 9.29, 39.95], [-1.69, 6.8, 39.06], [0.95, 7.34, 38.08], [-0.71, 9.35, 37.13], [-1.78, 6.94, 36.1], [0.89, 7.44, 35.3], [-0.73, 9.58, 34.31], [-1.57, 7.28, 32.89], [1.09, 7.64, 32.6], [-0.34, 10.14, 31.46], [-2.56, 4.14, 43.48], [-4.25, 6.19, 42.8], [-2.21, 11.22, 42.0], [-2.66, 4.24, 40.84], [-4.35, 6.28, 39.95], [-2.31, 11.32, 39.06], [-2.77, 4.33, 38.08], [-4.43, 6.34, 37.13], [-2.41, 11.37, 36.16], [-2.78, 4.39, 35.41], [-4.57, 6.35, 34.54], [-2.51, 11.44, 33.26], [-2.84, 4.77, 32.78], [-4.33, 6.86, 32.05], [-7.52, 10.17, 43.48], [0.09, 4.68, 42.8], [-0.97, 2.18, 42.0], [-7.62, 10.26, 40.84], [-0.01, 4.77, 39.95], [-1.07, 2.28, 39.06], [-7.73, 10.36, 38.08], [-0.09, 4.83, 37.13], [-1.13, 2.33, 36.31], [-7.83, 10.41, 35.19], [-0.22, 5.07, 34.27], [-1.15, 2.53, 33.53], [-7.86, 10.18, 32.26], [-0.46, 4.65, 31.48]], "relaxed_positions_A": [[-6.2, 9.46, 6.92], [-5.36, 8.09, 7.15], [-6.98, 8.06, 7.15], [0.01, 3.08, 7.49], [-4.73, 9.58, 7.75], [-7.66, 9.53, 7.78], [-6.58, 12.47, 8.37], [-6.18, 10.51, 8.29], [0.04, 7.03, 8.27], [0.41, 5.08, 8.46], [-4.71, 8.0, 8.73], [-7.59, 7.96, 8.77], [-6.15, 14.57, 9.21], [-5.2, 9.56, 9.49], [-7.15, 9.53, 9.51], [-6.15, 8.05, 9.8], [0.04, 4.18, 10.27], [-0.95, 2.71, 10.57], [0.98, 2.67, 10.6], [-6.19, 12.68, 10.78], [-1.38, 4.28, 11.28], [1.42, 4.22, 11.34], [0.41, 7.19, 11.64], [0.02, 5.19, 11.79], [-0.01, 1.8, 11.81], [2.72, 7.33, 11.92], [-4.52, 10.31, 12.28], [-7.91, 10.25, 12.31], [-6.22, 9.41, 12.87], [-0.96, 4.32, 13.0], [0.96, 4.29, 13.03], [-0.02, 2.83, 13.35], [-6.22, 14.01, 13.72], [-5.24, 12.55, 14.04], [-7.16, 12.52, 14.07], [-0.02, 7.42, 14.2], [-1.71, 6.59, 14.76], [1.68, 6.53, 14.79], [-0.39, 1.96, 15.15], [3.08, 7.5, 15.26], [-6.18, 11.65, 15.29], [-5.81, 9.66, 15.4], [-1.68, 5.09, 15.75], [1.71, 5.03, 15.79], [0.02, 4.2, 16.35], [-2.14, 6.64, 16.48], [2.14, 6.6, 16.5], [-6.18, 12.68, 16.83], [-6.18, 8.79, 17.19], [-0.96, 7.33, 17.52], [0.96, 7.3, 17.54], [0.02, 2.2, 17.67], [-7.59, 8.9, 18.23], [-4.78, 8.85, 18.27], [-5.81, 11.81, 18.62], [-6.18, 9.81, 18.74], [-0.02, 6.43, 18.76], [-0.39, 4.44, 18.88], [-1.42, 7.4, 19.23], [1.39, 7.35, 19.27], [-6.22, 14.04, 19.82], [-7.16, 8.95, 19.96], [-5.24, 8.92, 19.98], [-0.02, 7.46, 20.3], [-0.02, 3.57, 20.67], [-8.34, 9.64, 21.0], [-4.06, 9.61, 21.02], [-6.22, 12.05, 21.15], [1.39, 3.68, 21.71], [-1.42, 3.63, 21.74], [-0.39, 6.59, 22.1], [-0.02, 4.6, 22.21], [0.02, 1.21, 22.24], [-2.71, 6.76, 22.35], [-7.88, 9.72, 22.71], [-4.49, 9.66, 22.74], [-6.18, 8.82, 23.3], [0.96, 3.73, 23.43], [-0.96, 3.7, 23.45], [0.02, 2.24, 23.78], [-6.18, 13.42, 24.15], [-7.16, 11.96, 24.47], [-5.24, 11.93, 24.49], [0.02, 6.83, 24.63], [1.71, 6.0, 25.18], [-1.69, 5.94, 25.23], [0.39, 1.37, 25.58], [-6.19, 14.45, 25.71], [-6.21, 11.06, 25.71], [-6.59, 9.06, 25.87], [1.68, 4.49, 26.16], [-1.73, 4.42, 26.21], [-0.01, 3.62, 26.74], [2.14, 6.03, 26.92], [-2.16, 5.97, 26.94], [-6.22, 12.05, 27.23], [-6.23, 8.18, 27.7], [0.97, 6.7, 28.0], [-0.98, 6.65, 27.99], [-0.04, 1.63, 28.14], [-4.81, 8.26, 28.74], [-7.64, 8.28, 28.81], [-6.53, 11.28, 29.04], [-6.18, 9.24, 29.23], [0.0, 5.78, 29.23], [0.43, 3.73, 29.19], [1.42, 6.74, 29.73], [-1.47, 6.65, 29.69], [-6.22, 13.27, 30.44], [-5.26, 8.33, 30.46], [-7.05, 8.35, 30.51], [-0.05, 6.8, 30.74], [0.0, 9.46, 6.92], [0.84, 8.09, 7.15], [-0.78, 8.06, 7.15], [-3.09, 10.61, 7.49], [-1.63, 2.04, 7.75], [-1.46, 9.53, 7.78], [-3.48, 4.94, 8.37], [-3.08, 2.97, 8.29], [-6.16, 7.03, 8.27], [-5.79, 5.08, 8.46], [1.49, 8.0, 8.73], [-1.39, 7.96, 8.77], [-3.05, 7.03, 9.21], [-2.1, 2.02, 9.49], [-0.95, 9.53, 9.51], [0.05, 8.05, 9.8], [-3.06, 11.72, 10.27], [-4.05, 10.24, 10.57], [-2.12, 10.2, 10.6], [-3.09, 5.14, 10.78], [-4.48, 11.81, 11.28], [-4.78, 4.22, 11.34], [-5.79, 7.19, 11.64], [-6.18, 5.19, 11.79], [-3.11, 9.33, 11.81], [-3.48, 7.33, 11.92], [-1.42, 2.77, 12.28], [-1.71, 10.25, 12.31], [-0.02, 9.41, 12.87], [-4.06, 11.86, 13.0], [-5.24, 4.29, 13.03], [-3.12, 10.37, 13.35], [-3.12, 6.47, 13.72], [-2.14, 5.02, 14.04], [-4.06, 4.98, 14.07], [-6.22, 7.42, 14.2], [-7.91, 6.59, 14.76], [-4.52, 6.53, 14.79], [-3.49, 9.49, 15.15], [-3.12, 7.5, 15.26], [-3.08, 4.12, 15.29], [0.39, 9.66, 15.4], [-4.78, 12.62, 15.75], [-4.49, 5.03, 15.79], [-3.08, 11.73, 16.35], [-5.24, 14.17, 16.48], [-4.06, 6.6, 16.5], [-3.08, 5.15, 16.83], [0.02, 8.79, 17.19], [-7.16, 7.33, 17.52], [-5.24, 7.3, 17.54], [-3.08, 9.74, 17.67], [-1.39, 8.9, 18.23], [1.42, 8.85, 18.27], [-2.71, 4.27, 18.62], [0.02, 9.81, 18.74], [-6.22, 6.43, 18.76], [-3.49, 11.98, 18.88], [-7.62, 7.4, 19.23], [-4.81, 7.35, 19.27], [-3.12, 6.51, 19.82], [-0.96, 8.95, 19.96], [0.96, 8.92, 19.98], [-6.22, 7.46, 20.3], [-3.12, 11.1, 20.67], [-2.14, 9.64, 21.0], [-0.96, 2.08, 21.02], [-3.12, 4.52, 21.15], [-1.71, 11.22, 21.71], [-4.52, 11.16, 21.74], [-6.59, 6.59, 22.1], [-3.12, 12.13, 22.21], [-3.08, 8.75, 22.24], [-5.81, 14.29, 22.35], [-1.68, 9.72, 22.71], [-1.39, 2.13, 22.74], [0.02, 8.82, 23.3], [-2.14, 11.27, 23.43], [-4.06, 11.23, 23.45], [-3.08, 9.78, 23.78], [-3.08, 5.88, 24.15], [-4.06, 4.43, 24.47], [-2.14, 4.39, 24.49], [-6.18, 6.83, 24.63], [-4.49, 6.0, 25.18], [-4.78, 13.48, 25.23], [-2.73, 8.9, 25.58], [-3.09, 6.91, 25.71], [-3.13, 3.51, 25.69], [-0.41, 9.05, 25.85], [-4.54, 4.48, 26.15], [-4.81, 11.98, 26.22], [-3.12, 11.12, 26.77], [-4.08, 6.02, 26.92], [-5.25, 13.54, 26.96], [-3.15, 4.49, 27.21], [-0.03, 8.15, 27.66], [-5.25, 6.7, 28.02], [-7.21, 6.7, 28.06], [-3.15, 9.17, 28.19], [1.37, 8.27, 28.74], [-1.47, 8.19, 28.7], [-3.55, 3.67, 28.98], [-0.09, 9.19, 29.19], [-6.23, 5.8, 29.27], [-2.78, 11.29, 29.36], [-4.77, 6.72, 29.75], [-7.66, 6.76, 29.79], [-3.07, 5.58, 30.29], [0.79, 8.27, 30.42], [-1.04, 8.21, 30.39], [-6.23, 6.82, 30.78], [-6.9, 5.69, 43.64], [-8.59, 7.73, 42.96], [-6.54, 12.77, 42.16], [-7.0, 5.78, 41.0], [-8.69, 7.82, 40.11], [-6.65, 12.87, 39.21], [-7.11, 5.88, 38.24], [-8.77, 7.88, 37.29], [-6.77, 12.93, 36.26], [-4.13, 13.39, 35.39], [-8.91, 7.88, 34.41], [-6.78, 12.92, 33.28], [-4.14, 13.39, 32.59], [-0.03, 1.46, 30.93], [-3.18, 8.7, 43.64], [-4.87, 10.75, 42.96], [-5.92, 8.25, 42.16], [-3.28, 8.8, 41.0], [-4.97, 10.84, 40.11], [-6.03, 8.35, 39.21], [-3.39, 8.89, 38.24], [-5.05, 10.9, 37.29], [-6.06, 8.39, 36.26], [-3.44, 8.94, 35.19], [-5.18, 10.93, 34.32], [-6.34, 8.38, 33.41], [-2.97, 9.29, 31.29], [-5.24, 10.74, 31.43], [1.16, 7.19, 43.64], [-0.53, 9.24, 42.96], [-1.58, 6.74, 42.16], [1.06, 7.29, 41.0], [-0.63, 9.33, 40.11], [-1.69, 6.84, 39.21], [0.95, 7.38, 38.24], [-0.71, 9.39, 37.29], [-1.76, 6.95, 36.15], [0.9, 7.48, 35.39], [-0.72, 9.58, 34.45], [-1.51, 7.34, 32.92], [1.19, 7.7, 32.64], [-0.3, 10.15, 31.55], [-2.56, 4.18, 43.64], [-4.25, 6.22, 42.96], [-2.2, 11.26, 42.16], [-2.66, 4.27, 41.0], [-4.35, 6.32, 40.11], [-2.31, 11.36, 39.21], [-2.77, 4.37, 38.24], [-4.43, 6.38, 37.29], [-2.39, 11.4, 36.27], [-2.79, 4.4, 35.52], [-4.54, 6.38, 34.67], [-2.47, 11.44, 33.39], [-2.82, 4.85, 32.86], [-4.34, 6.9, 32.12], [-7.52, 10.21, 43.64], [0.09, 4.72, 42.96], [-0.96, 2.22, 42.16], [-7.62, 10.3, 41.0], [-0.01, 4.81, 40.11], [-1.07, 2.32, 39.21], [-7.73, 10.4, 38.24], [-0.09, 4.87, 37.29], [-1.13, 2.36, 36.45], [-7.79, 10.44, 35.4], [-0.19, 5.07, 34.41], [-1.17, 2.57, 33.68], [-7.83, 10.41, 32.64], [-0.41, 4.68, 31.6]], "largest_force_eV_per_A": 0.03}, "notes_on_the_results": {"warnings": ["Alone, the slab of SiB₃ has states deep in its gap, as a face that isn't fully reconstructed does. Its bare levels, the dipole and the work may therefore be far from a real surface's, and so may the line-up where the crystals hardly bond.", "The joined cell has rearranged, moving an atom of Mg in MgAg by 1.4 Å, and another search could end elsewhere.", "The crystals have begun to react or mix, and the values include that. These atoms have lost at least half of their shortest bonds to their own crystal, and are bonded to the other: 1 Mg of MgAg (from Ag to B)."]}, "run_times": ["structure search with the learned potential PET-MAD and D3 (294 atoms): 1,176 s on 16 vCPUs (AMD EPYC).", "r²SCAN+rVV10 potentials and edges of a bulk crystal in our DFT code (32 atoms): 14 s on 16 vCPUs (AMD EPYC).", "HSE06 band edges of a bulk crystal in our DFT code (32 atoms): 16 s on 16 vCPUs (Intel Xeon).", "r²SCAN+rVV10 relaxation of a slab in our DFT code, 5 runs (70 to 294 atoms): 46 to 714 s each on 16 vCPUs (AMD EPYC, Intel Xeon).", "r²SCAN+rVV10 single point of a slab in our DFT code, 2 runs (294 atoms): 303 to 380 s each on 60 vCPUs (AMD EPYC, Intel Xeon).", "r²SCAN+rVV10 single point of a slab in our DFT code, 3 runs (70 to 224 atoms): 74 to 134 s each on 16 vCPUs (AMD EPYC)."]}